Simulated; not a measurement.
{"formula": "Fr2TaF7", "space_group": "C2/c", "property": "orbital make-up of the electronic states", "method": {"name": "r²SCAN, with Löwdin's projections of the states", "program": "our DFT code", "known_error": "In our tests on 61 crystals, our DFT code and VASP agreed within 0.05 eV on a centre and 1 point on a share nine times in ten, but another choice of orbitals often changes a share by 10 to 60% of itself, and typically moves a centre by 0.1 eV, or by 0.3 for an early metal's d and 0.7 for a metal's p."}, "notes": ["Our DFT code projects the states on free atoms' orbitals, made orthogonal by Löwdin's method, and our own script averages over energy, so counts and shares are approximate.", "A shell's centre is the mean energy of the middle 80% of its filled states, over all its element's atoms, and its marks are the means around their 10% and 90% points. Its count includes its share of the bonds, so a formally empty shell has one too.", "What a shell has below the lowest energy that is counted, as in the 2s bands of N, O and F, is left out, so its count can be short.", "Energies are from the valence-band top, and states are counted down to −12 eV. A shell may have gaps between its marks, so its centre is a mean and needn't be a level. Weight in a distant band can pull a mark far out, and the centre too.", "The shares of the highest filled and the lowest empty state are means over any states that are degenerate with them. Those within 0.3 eV can differ, since a flatter band nearby can outweigh that state.", "The rest of the states lies in shells that aren't named, such as most elements' outer s, or in no orbital, as between the atoms. Most metals' empty p shells aren't projected on, so their neighbours' counts and shares take in part of that weight.", "These states are calculated without spin–orbit coupling, which would split Ta 5d.", "The remaining notes are on the crystal's structure and ground state.", "Nearly all the compounds of Fr from which the hull is built are copies of like elements' compounds, so a missing competing phase is likelier than usual.", "The gap of a halide in r²SCAN is typically 25 to 35% too narrow, by our tests."], "caution": "The crystal's structure or ground state is in some doubt; see the notes after the results.", "structure": {"cell": {"a": 15.441, "b": 7.001, "c": 9.901, "beta": 132.22}, "sites": [["Fr", "8f", 0.1702, 0.029, 0.2443], ["Ta", "4e", 0, 0.55, 0.25], ["F", "4e", 0, 0.8374, 0.25], ["F", "8f", 0.0695, 0.3784, 0.9951], ["F", "8f", 0.094, 0.3235, 0.398], ["F", "8f", 0.147, 0.4015, 0.81]], "relaxed_in": "r²SCAN", "starting_structure": "a guess, made by putting other elements into another crystal's structure, with its cell estimated from like compounds, by learned potentials and a fit to DFT's volumes"}, "values": {"filled_shells": {"Ta 5d": {"electrons_per_atom": 2.0, "centre_eV": -3.48, "lower_mark_eV": -4.2, "upper_mark_eV": -2.7}, "F 2p": {"electrons_per_atom": 5.6, "centre_eV": -1.77, "lower_mark_eV": -3.8, "upper_mark_eV": -0.4}}, "shares_within_0.3_eV_of_the_valence_band_top_percent": {"F 2p": 98, "the rest": 2}, "shares_within_0.3_eV_of_the_conduction_band_bottom_percent": {"Ta 5d": 73, "F 2p": 20, "the rest": 7}, "shares_of_the_highest_filled_state_percent": {"F 2p": 98, "the rest": 2}, "shares_of_the_lowest_empty_state_percent": {"Ta 5d": 72, "F 2p": 19, "the rest": 8}}, "ground_state": {"method": "r²SCAN", "program": "our DFT code", "energy_above_hull_meV_per_atom": 0, "magnetic_order": "none"}, "notes_on_the_results": {"notes": ["The remaining notes are on the crystal's structure and ground state.", "The crystal's relaxation moved far from the starting structure."]}, "run_times": {"this_property": ["Our DFT code, r²SCAN single point with density of states (20 atoms, 5×5×5 k-mesh, 10×10×10 k-mesh for the density of states): 3.8 min on 16 vCPUs (Intel Xeon)."]}}